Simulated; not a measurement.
{"formula": "Sr2GeP2", "space_group": "P2_1/c", "property": "infrared spectrum", "method": {"name": "r²SCAN+rVV10, from the harmonic vibrations at Γ and the Born charges, with the response to a field in r²SCAN", "program": "dft", "known_error": "In our tests of r²SCAN on 200 measured infrared and Raman lines of 41 crystals, half of the frequencies were within 1.6% and nine in ten within 7%, soft ones worst, but no intensity was compared with a measurement."}, "notes": ["By symmetry, the optical modes are 15Ag + 15Bg, seen in Raman spectra alone; and 14Au + 13Bu, seen in infrared spectra alone.", "Only a few kinds of bond are examined in naming a mode's motion, so it may also stretch others.", "The lines are at their harmonic, transverse frequencies. Stability away from Γ wasn't calculated. Intensities are areas, averaged over directions and for a mole of the formula as it's written. A relative one has the largest as 100, and is null where symmetry forbids the line. Brackets give the direction of the field that is absorbed. Only the main shares of the kinetic energy are given."], "caution": "The crystal's structure or ground state is in some doubt; see the notes after the results.", "values": {"infrared_active_lines": 27, "strongest_line_cm-1": 381, "its_intensity_km_per_mol": 463, "total_intensity_km_per_mol": 2044, "highest_polar_longitudinal_frequency_cm-1": 407, "lines": [{"frequency_cm-1": 72, "symmetry": "Ag", "relative_intensity": null, "raman_active": true, "kinetic_energy": "Sr 72%, Ge 19%"}, {"frequency_cm-1": 72, "symmetry": "Bg", "relative_intensity": null, "raman_active": true, "kinetic_energy": "Sr 86%"}, {"frequency_cm-1": 74, "symmetry": "Au (∥ b)", "relative_intensity": 0, "raman_active": false, "kinetic_energy": "Ge 65%, Sr 26%"}, {"frequency_cm-1": 77, "symmetry": "Au (∥ b)", "relative_intensity": 0, "raman_active": false, "kinetic_energy": "Sr 54%, Ge 29%, P 17%"}, {"frequency_cm-1": 80, "symmetry": "Bu (⊥ b)", "relative_intensity": 0, "raman_active": false, "kinetic_energy": "Sr 64%, Ge 33%"}, {"frequency_cm-1": 86, "symmetry": "Ag", "relative_intensity": null, "raman_active": true, "kinetic_energy": "Sr 80%"}, {"frequency_cm-1": 87, "symmetry": "Bu (⊥ b)", "relative_intensity": 3, "raman_active": false, "kinetic_energy": "Sr 67%, Ge 22%"}, {"frequency_cm-1": 94, "symmetry": "Au (∥ b)", "relative_intensity": 2, "raman_active": false, "kinetic_energy": "Sr 81%"}, {"frequency_cm-1": 95, "symmetry": "Ag", "relative_intensity": null, "raman_active": true, "kinetic_energy": "Sr 82%"}, {"frequency_cm-1": 95, "symmetry": "Bg", "relative_intensity": null, "raman_active": true, "kinetic_energy": "Ge 52%, Sr 46%"}, {"frequency_cm-1": 98, "symmetry": "Bu (⊥ b)", "relative_intensity": 2, "raman_active": false, "kinetic_energy": "Sr 67%, Ge 29%"}, {"frequency_cm-1": 98, "symmetry": "Ag", "relative_intensity": null, "raman_active": true, "kinetic_energy": "Sr 89%"}, {"frequency_cm-1": 100, "symmetry": "Au (∥ b)", "relative_intensity": 0, "raman_active": false, "kinetic_energy": "Sr 91%"}, {"frequency_cm-1": 103, "symmetry": "Ag", "relative_intensity": null, "raman_active": true, "kinetic_energy": "Sr 90%"}, {"frequency_cm-1": 107, "symmetry": "Au (∥ b)", "relative_intensity": 0, "raman_active": false, "kinetic_energy": "Sr 87%"}, {"frequency_cm-1": 108, "symmetry": "Bg", "relative_intensity": null, "raman_active": true, "kinetic_energy": "Sr 85%"}, {"frequency_cm-1": 114, "symmetry": "Bu (⊥ b)", "relative_intensity": 0, "raman_active": false, "kinetic_energy": "Sr 87%"}, {"frequency_cm-1": 120, "symmetry": "Bg", "relative_intensity": null, "raman_active": true, "kinetic_energy": "Sr 86%"}, {"frequency_cm-1": 124, "symmetry": "Bg", "relative_intensity": null, "raman_active": true, "kinetic_energy": "Sr 55%, Ge 33%"}, {"frequency_cm-1": 125, "symmetry": "Ag", "relative_intensity": null, "raman_active": true, "kinetic_energy": "Ge 51%, Sr 32%, P 17%"}, {"frequency_cm-1": 129, "symmetry": "Au (∥ b)", "relative_intensity": 2, "raman_active": false, "kinetic_energy": "Sr 75%, Ge 17%"}, {"frequency_cm-1": 130, "symmetry": "Bu (⊥ b)", "relative_intensity": 10, "raman_active": false, "kinetic_energy": "Sr 69%, Ge 30%"}, {"frequency_cm-1": 133, "symmetry": "Bg", "relative_intensity": null, "raman_active": true, "kinetic_energy": "Sr 82%"}, {"frequency_cm-1": 136, "symmetry": "Au (∥ b)", "relative_intensity": 7, "raman_active": false, "kinetic_energy": "Ge 40%, Sr 39%, P 21%"}, {"frequency_cm-1": 138, "symmetry": "Ag", "relative_intensity": null, "raman_active": true, "kinetic_energy": "Sr 64%, Ge 20%, P 16%"}, {"frequency_cm-1": 140, "symmetry": "Ag", "relative_intensity": null, "raman_active": true, "kinetic_energy": "P 44%, Sr 35%, Ge 22%"}, {"frequency_cm-1": 148, "symmetry": "Bg", "relative_intensity": null, "raman_active": true, "kinetic_energy": "P 49%, Ge 32%, Sr 19%", "motion": "turns Ge₂P₄ groups"}, {"frequency_cm-1": 149, "symmetry": "Bu (⊥ b)", "relative_intensity": 21, "raman_active": false, "kinetic_energy": "Sr 54%, Ge 28%, P 18%"}, {"frequency_cm-1": 152, "symmetry": "Bg", "relative_intensity": null, "raman_active": true, "kinetic_energy": "Sr 75%, P 18%"}, {"frequency_cm-1": 158, "symmetry": "Bu (⊥ b)", "relative_intensity": 55, "raman_active": false, "kinetic_energy": "Sr 49%, P 26%, Ge 26%"}, {"frequency_cm-1": 163, "symmetry": "Bg", "relative_intensity": null, "raman_active": true, "kinetic_energy": "P 74%, Sr 22%"}, {"frequency_cm-1": 165, "symmetry": "Au (∥ b)", "relative_intensity": 6, "raman_active": false, "kinetic_energy": "P 58%, Sr 36%"}, {"frequency_cm-1": 167, "symmetry": "Bu (⊥ b)", "relative_intensity": 0, "raman_active": false, "kinetic_energy": "P 85%", "motion": "bends Ge₂P₄ groups"}, {"frequency_cm-1": 168, "symmetry": "Ag", "relative_intensity": null, "raman_active": true, "kinetic_energy": "P 72%, Sr 23%", "motion": "turns Ge₂P₄ groups"}, {"frequency_cm-1": 173, "symmetry": "Au (∥ b)", "relative_intensity": 38, "raman_active": false, "kinetic_energy": "P 85%", "motion": "bends Ge₂P₄ groups"}, {"frequency_cm-1": 175, "symmetry": "Au (∥ b)", "relative_intensity": 1, "raman_active": false, "kinetic_energy": "P 57%, Ge 25%, Sr 19%", "motion": "bends Ge₂P₄ groups"}, {"frequency_cm-1": 176, "symmetry": "Ag", "relative_intensity": null, "raman_active": true, "kinetic_energy": "P 67%, Sr 22%"}, {"frequency_cm-1": 185, "symmetry": "Bu (⊥ b)", "relative_intensity": 25, "raman_active": false, "kinetic_energy": "P 87%", "motion": "bends Ge₂P₄ groups"}, {"frequency_cm-1": 186, "symmetry": "Bg", "relative_intensity": null, "raman_active": true, "kinetic_energy": "P 69%, Sr 19%"}, {"frequency_cm-1": 193, "symmetry": "Bu (⊥ b)", "relative_intensity": 42, "raman_active": false, "kinetic_energy": "P 78%, Ge 15%", "motion": "bends Ge₂P₄ groups"}, {"frequency_cm-1": 196, "symmetry": "Au (∥ b)", "relative_intensity": 2, "raman_active": false, "kinetic_energy": "P 64%, Ge 24%", "motion": "bends Ge₂P₄ groups"}, {"frequency_cm-1": 202, "symmetry": "Ag", "relative_intensity": null, "raman_active": true, "kinetic_energy": "P 85%", "motion": "bends Ge₂P₄ groups"}, {"frequency_cm-1": 205, "symmetry": "Bg", "relative_intensity": null, "raman_active": true, "kinetic_energy": "P 83%", "motion": "bends Ge₂P₄ groups"}, {"frequency_cm-1": 230, "symmetry": "Au (∥ b)", "relative_intensity": 25, "raman_active": false, "kinetic_energy": "P 89%", "motion": "bends Ge₂P₄ groups"}, {"frequency_cm-1": 236, "symmetry": "Bu (⊥ b)", "relative_intensity": 13, "raman_active": false, "kinetic_energy": "P 90%", "motion": "bends Ge₂P₄ groups"}, {"frequency_cm-1": 242, "symmetry": "Ag", "relative_intensity": null, "raman_active": true, "kinetic_energy": "Ge 62%, P 34%", "motion": "stretches Ge–Ge"}, {"frequency_cm-1": 243, "symmetry": "Bg", "relative_intensity": null, "raman_active": true, "kinetic_energy": "Ge 65%, P 31%", "motion": "stretches Ge–Ge"}, {"frequency_cm-1": 247, "symmetry": "Ag", "relative_intensity": null, "raman_active": true, "kinetic_energy": "P 84%", "motion": "bends Ge₂P₄ groups"}, {"frequency_cm-1": 247, "symmetry": "Bg", "relative_intensity": null, "raman_active": true, "kinetic_energy": "P 84%"}, {"frequency_cm-1": 336, "symmetry": "Au (∥ b)", "relative_intensity": 0, "raman_active": false, "kinetic_energy": "P 90%", "motion": "stretches Ge–P symmetrically"}, {"frequency_cm-1": 338, "symmetry": "Bu (⊥ b)", "relative_intensity": 51, "raman_active": false, "kinetic_energy": "P 87%", "motion": "stretches Ge–P symmetrically"}, {"frequency_cm-1": 360, "symmetry": "Bg", "relative_intensity": null, "raman_active": true, "kinetic_energy": "P 72%, Ge 28%", "motion": "stretches Ge–P"}, {"frequency_cm-1": 362, "symmetry": "Ag", "relative_intensity": null, "raman_active": true, "kinetic_energy": "P 72%, Ge 27%", "motion": "stretches Ge–P"}, {"frequency_cm-1": 372, "symmetry": "Ag", "relative_intensity": null, "raman_active": true, "kinetic_energy": "P 72%, Ge 28%", "motion": "stretches Ge–P"}, {"frequency_cm-1": 374, "symmetry": "Au (∥ b)", "relative_intensity": 36, "raman_active": false, "kinetic_energy": "P 65%, Ge 35%", "motion": "stretches Ge–P antisymmetrically"}, {"frequency_cm-1": 380, "symmetry": "Bg", "relative_intensity": null, "raman_active": true, "kinetic_energy": "P 72%, Ge 28%", "motion": "stretches Ge–P"}, {"frequency_cm-1": 381, "symmetry": "Bu (⊥ b)", "relative_intensity": 100, "raman_active": false, "kinetic_energy": "P 66%, Ge 33%", "motion": "stretches Ge–P antisymmetrically"}]}, "structure": {"cell": {"a": 8.212, "b": 9.046, "c": 7.192, "beta": 105.63}, "sites": [["Sr", "4e", 0.0047, 0.1377, 0.2576], ["Sr", "4e", 0.474, 0.6636, 0.1002], ["Ge", "4e", 0.354, 0.036, 0.9777], ["P", "4e", 0.2309, 0.605, 0.6665], ["P", "4e", 0.2437, 0.1067, 0.6647]], "relaxed_in": "r²SCAN+rVV10", "starting_structure": "a guess, made by putting other elements into another crystal's structure, and relaxing or resizing it with learned potentials"}, "ground_state": {"method": "r²SCAN+rVV10", "program": "dft", "energy_above_hull_meV_per_atom": 20, "magnetic_order": "none"}, "notes_on_the_results": {"notes": ["The Born charges, as means over directions and each element's atoms, are 2.21 for Sr, 1.09 for Ge and −2.76 for P. A line's dipole needn't follow from the mean Born charges, since their principal values run from 0.61 to 3.95 for Sr, from −0.19 to 2.44 for Ge and from −3.92 to −2.09 for P.", "The remaining notes are on the crystal's structure and ground state.", "At its size, the gap in r²SCAN+rVV10 is typically 20 to 40% too narrow, by our tests, and can be under half the real one."]}, "run_times": {"this_property": ["r²SCAN+rVV10 finite-difference Γ-point phonons with their ground state (20 atoms, 48 k-points): 7.0 min on 16 vCPUs (Intel Xeon).", "r²SCAN DFPT permittivity and Born charges with their ground state (20 atoms, 48 k-points, further k-points of its own for the field's response): 93 s on 16 vCPUs (Intel Xeon).", "Together these used 2.3 vCPU-hours."]}}